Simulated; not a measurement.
{"formula": "MgP2", "space_group": "Cmce", "property": "Seebeck coefficient against doping and temperature", "of": {"carriers": "holes"}, "method": {"name": "Boltzmann equation at a constant relaxation time, on r²SCAN's bands with spin–orbit coupling", "program": "The DFT code and BoltzTraP2 26.3.1", "known_error": "In our tests on 18 doped crystals with gaps under 1 eV in r²SCAN, it missed 76 measured coefficients by 24 μV/K in the median, and nine in ten by under 100. Our checks add no k-points between the lines that a note describes, so a value can occasionally be off by several times what they show, above all where many bands cross near an edge, as in a supercell."}, "notes": ["Each mass is that of one parabolic band with as many holes and the same conductivity or Seebeck coefficient.", "The values without an axis are for grains of all orientations side by side.", "While one sign of carrier conducts, the coefficient depends on how the relaxation time changes with energy, and not on its length. The second set of values has scattering in proportion to the density of states, which in doped crystals missed measurements by more, nearly always falling short, and sometimes had the wrong sign.", "Doping only moves the Fermi level in the static crystal's bands, which is crude at 10²¹ per cm³. Phonon drag and polarons are left out, and whether the crystal can be so doped or so heated isn't calculated."], "caution": "Some of these results are doubtful; see the notes after them.", "values": {"net_doping_per_cm3": [1e+18, 1e+19, 1e+20, 1e+21], "seebeck_coefficient_microvolt_per_K": {"300 K": [477, 282, 114, 38], "600 K": [575, 378, 193, 88], "900 K": [616, 451, 262, 132]}, "seebeck_coefficient_with_scattering_by_density_of_states_microvolt_per_K": {"300 K": [430, 235, 69, -13], "600 K": [508, 311, 124, -5], "900 K": [374, 361, 171, 20]}, "seebeck_coefficient_by_axis_microvolt_per_K": {"a": {"300 K": [467, 272, 107, 57], "600 K": [572, 375, 196, 111], "900 K": [629, 463, 278, 154]}, "b": {"300 K": [484, 288, 118, 23], "600 K": [578, 381, 193, 60], "900 K": [607, 440, 248, 98]}, "c": {"300 K": [479, 284, 116, 44], "600 K": [573, 376, 189, 110], "900 K": [614, 457, 270, 162]}}, "conductivity_over_relaxation_time_1e18_per_ohm_m_s": {"300 K": [0.039, 0.39, 4.0, 26], "600 K": [0.038, 0.38, 3.7, 26], "900 K": [0.034, 0.33, 3.2, 24]}, "conductivity_over_relaxation_time_by_axis_1e18_per_ohm_m_s": {"a": {"300 K": [0.04, 0.4, 3.8, 27], "600 K": [0.037, 0.36, 3.5, 28], "900 K": [0.033, 0.32, 3.1, 27]}, "b": {"300 K": [0.054, 0.55, 5.9, 39], "600 K": [0.055, 0.55, 5.5, 35], "900 K": [0.049, 0.47, 4.5, 30]}, "c": {"300 K": [0.023, 0.23, 2.4, 13], "600 K": [0.022, 0.22, 2.2, 14], "900 K": [0.02, 0.19, 1.9, 15]}}, "undoped_seebeck_coefficient_microvolt_per_K": {"600 K": -423, "900 K": -295}, "undoped_seebeck_coefficient_with_scattering_by_density_of_states_microvolt_per_K": {"600 K": -798, "900 K": -535}, "undoped_seebeck_coefficient_by_axis_microvolt_per_K": {"a": {"600 K": -389, "900 K": -277}, "b": {"600 K": -381, "900 K": -283}, "c": {"600 K": -537, "900 K": -339}}, "undoped_conductivity_over_relaxation_time_1e18_per_ohm_m_s": {"600 K": 0.00024, "900 K": 0.011}, "undoped_conductivity_over_relaxation_time_by_axis_1e18_per_ohm_m_s": {"a": {"600 K": 0.00022, "900 K": 0.01}, "b": {"600 K": 0.00032, "900 K": 0.015}, "c": {"600 K": 0.00019, "900 K": 0.0078}}, "undoped_carriers_of_each_sign_per_cm3": {"600 K": 1600000000000000.0, "900 K": 8.7e+16}, "fermi_level_below_the_valence_band_top_eV": {"300 K": [-0.08, -0.01, 0.08, 0.31], "600 K": [-0.21, -0.09, 0.05, 0.29], "900 K": [-0.38, -0.2, -0.01, 0.25]}, "conductivity_mass_in_electron_masses": {"300 K": [0.72, 0.72, 0.7, 1.1], "600 K": [0.74, 0.74, 0.76, 1.1], "900 K": [0.85, 0.85, 0.89, 1.2]}, "seebeck_mass_in_electron_masses": {"300 K": [0.88, 0.88, 0.91, 1.3], "600 K": [0.94, 0.94, 0.98, 1.5], "900 K": [1.1, 1.1, 1.2, 1.7]}, "highest_power_factor_over_relaxation_time_1e10_W_per_m_K2_s": {"300 K": 5.3, "600 K": 20, "900 K": 41}, "doping_at_that_power_factor_per_cm3": {"300 K": 9e+19, "600 K": 1e+21, "900 K": 1e+21}, "seebeck_coefficient_at_that_power_factor_microvolt_per_K": {"300 K": 119, "600 K": 88, "900 K": 132}, "with_a_coefficient_of_at_least_100_microvolt_per_K": {"highest_power_factor_over_relaxation_time_1e10_W_per_m_K2_s": {"600 K": 16}, "doping_at_that_power_factor_per_cm3": {"600 K": 5e+20}, "seebeck_coefficient_at_that_power_factor_microvolt_per_K": {"600 K": 100}}, "gap_of_these_bands_eV": 0.98}, "structure": {"cell": {"a": 7.445, "b": 8.331, "c": 10.891}, "sites": [["Mg", "4a", 0, 0, 0], ["Mg", "8f", 0, 0.1859, 0.357], ["P", "8f", 0, 0.2212, 0.6141], ["P", "16g", 0.2303, 0.0632, 0.6501]], "relaxed_in": "r²SCAN", "starting_structure": "a guess, made by putting other elements into another crystal's structure, and relaxing or resizing it with learned potentials"}, "ground_state": {"method": "r²SCAN", "program": "dft", "energy_above_hull_meV_per_atom": 66, "magnetic_order": "none"}, "notes_on_the_results": {"notes": ["The undoped crystal's own electrons and holes change the coefficient by 10 μV/K or more up to 10¹⁸ per cm³ at 900 K, and the second set's often at heavier doping and lower temperature too. Those values hang on the gap, and on giving electrons and holes the same relaxation time. r²SCAN usually makes a gap too narrow. HSE06 gives these bands a gap of 1.30 eV.", "The bands have a gap of 0.98 eV, against a gap of 0.98 eV without spin–orbit coupling.", "Within 0.3 eV of their top, the valence bands have maxima at the zone-boundary point k = (0, 1, 0) (one valley), at the zone-boundary point k = (0, 1, 0) (one valley, 0.06 eV lower) and at the zone-boundary point k = (0, 1, 0) (one valley, 0.28 eV lower). Here k is in the reciprocal axes of the conventional cell. Valleys with a barrier of under 15 meV between them count as one. Where two bands cross, the interpolation can make the crossing look like a valley.", "The sums count the calculated bands' states within 1.2 eV of the band edges, with BoltzTraP2's limit on the Fermi function's argument (fd._FD_XMAX) set to 60. For the second set, our script finds the mean squared velocity at each energy in bins of 0.005 meV, on up to eight randomly shifted k-meshes.", "BoltzTraP2 interpolated the bands from 363 k-points that symmetry leaves distinct, and misses further points near the edges by about 2 meV. The crystal's lattice planes lie up to 10.9 Å apart, so each k-point near a band edge was put on a line of 12 across the zone, at right angles to those planes. As a check, the sums were repeated with lines of half as many, and with a Fourier series that is smoother from one line to the next, each time with other random shifts. That changes the given tables of Seebeck coefficients and conductivities by 4% or less, with a coefficient's size taken as at least 86 μV/K and at most 500.", "The undoped values hang on the gap, and the coefficient above all on the assumption that electrons and holes have the same relaxation time. At 600 and 900 K they hold only for a perfect crystal, since a real one's defects can outnumber so few carriers. At 300 K so few carriers cross the gap that they aren't given.", "The highest power factor is sought among the dopings of 10¹⁷ to 10²¹ per cm³ that give the coefficient the carriers' own sign, and leave the Fermi level within 0.5 eV of the gap. At 600 and 900 K it is still rising at one of those limits. At 600 K its coefficient is under 100 μV/K in size, so the carriers' own conduction of heat would leave a poor thermoelectric.", "The remaining notes are on the crystal's structure and ground state.", "Another structure of this formula, one built by analogy with a form of ZnP₂, in space group P4_32_12, lies 5 meV per atom below the crystal.", "At its size, the gap in r²SCAN is typically 20 to 40% too narrow, by our tests, and can be under half the real one."]}, "run_times": {"this_property": ["r²SCAN+SOC single point with band energies, 4 runs (18 atoms, 72 k-points): from 7 s (bands at 4 k-points) to 29 s (bands at 69 k-points) on 16 vCPUs, summing to 73 s.", "r²SCAN+SOC single point with band energies, 2 runs (18 atoms, 72 k-points): 75 s (bands at 133 k-points) and 2.1 min (bands at 134 k-points) on 16 vCPUs (Intel Xeon).", "BoltzTraP2, band interpolation and Boltzmann transport, 3 runs (18 atoms, 15 bands): from 21 s to 27 s (both of those: 363 irreducible k-points) on 4 vCPUs (AMD EPYC), summing to 74 s.", "BoltzTraP2, band interpolation and search for valleys (18 atoms, 15 bands, 102 irreducible k-points): 6 s on 4 vCPUs (Intel Xeon).", "Together these used 79 vCPU-minutes."]}}